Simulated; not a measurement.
{"material": "I4₁md NbAs(001) on F-43m ZnSe(100)", "family": "metals on semiconductors and insulators", "design": {"substrate": "ZnSe", "film": "NbAs", "fit": 1}, "method": "One abrupt interface between two stoichiometric slabs in vacuum, at 0 K, with the film strained to the substrate. The bulk runs that line the slabs up are on that build too, but HSE06's edges are from an earlier one, and keep the places that they have there against the middle of r²SCAN+rVV10's gap. Indices are on the axes of each space group's standard setting. Each crystal was relaxed beforehand in r²SCAN+rVV10 in VASP. The learned potential PET-MAD ranked its faces and endings, and with D3 chose the arrangement, and but for magnetic metals and some other magnets set the film's thinning and inner displacements and each slab's far face, which DFT holds as they are. On earlier builds of our DFT code (PAW, 480 eV, dipole correction), r²SCAN+rVV10 first relaxed up to 6 Å on each side of the interface, and the same atoms of each slab alone, for up to three pairs of endings. The reported pair is the one that then had the highest work of separation less the cost of its two cuts, which is the potential's less what the bare slabs gain in DFT. The (001) of NbAs is cut with its metal outermost. Wherever its bare slab's outer plane isn't yet wholly of As, the method starts that slab again with its outer bilayer slid and turned over, so that each Nb lies over an atom of As in the next bilayer, and each As over one of Nb. The film is then joined to the substrate again. PET-MAD, with D3, tries 48 placings of the two relaxed slabs as rigid bodies, and r²SCAN+rVV10 relaxes the best. That cell ends 0.21 J/m² below the first, so it's reported, and its positions from the learned potential are that placing's. In the reported joined cell, NbAs's outer plane is wholly of As. The other bare slab is the search's own, and may not be its lowest. Band edges are those of the unstrained bulk crystals in HSE06, plus any spin–orbit shift, lined up by the atoms' potentials in each slab's middle, and followed to the interface along any field there. The spin–orbit shifts of ZnSe are from r²SCAN in VASP.", "check_against_measurements": {"summary": "The barriers were compared with published measurements on 249 pairs, whatever face was measured and with a pair's two barriers related by its measured gap, and were 0.45 eV off for electrons and 0.53 for holes (root mean square), with the largest misses on wide gaps. Their differences between two substrates under one metal beat predicting none, though for electrons only narrowly without the gaps of over 5 eV, but those between two metals on one substrate didn't: they were 0.44 eV off against 0.38, though 70% of those measured at 0.2 eV or more had the right sign. The works were compared with those of 62 pairs, mostly from liquid drops on ceramics or glass and then raised by 28% (the median by which the solid metals' calculated surface energies exceed their liquids' measured surface tensions), and were 0.76 J/m² too high on average, most of all on nitrides, SiC and diamond, and their differences were worse than predicting none (1.04 against 0.54 J/m²). The dipole is unchecked. Where two metals' barriers were calculated to differ by 0.65 eV or more, the measured difference was typically a third of that, so a ranking of metals is the calculation's, and may not hold in real contacts. The 25 electron barriers that were calculated at 0.6 eV or less, with 1.5 eV or more for holes, were 0.5 eV too low on average. About a fifth of the library was added after this comparison: most of its magnets, ordered alloys and semimetals, every crystal of over 24 atoms, and those with Pr, Nd or a noble gas. Eleven electron barriers with those metals, seven of them Cr's, were then 0.77 eV off, or 0.43 without Cr on BN, which was 2.2 eV too low. Three more were stopped unfinished.", "properties": {"electron barrier": {"bar": "missed, with an error in a change of substrate of 0.63 eV, against a bar of 0.40 and 1.31 for predicting no change", "least_change_taken_as_resolved": "0.65 eV"}, "hole barrier": {"bar": "missed, with an error in a change of substrate of 0.80 eV, against a bar of 0.40 and 1.71 for predicting no change", "least_change_taken_as_resolved": "0.8 eV"}}, "failed": {"a barrier's change between two metals on one substrate": "an error of 0.44 eV, against a bar of 0.40 and 0.38 for predicting no change", "work of separation": "an error in a change of 1.04 J/m², against a bar of 0.45 and 0.54 for predicting no change"}}, "known_limit": "Against measurements of liquid metals on crystals with a gap, this method's works of separation did worse than predicting no change. They are those of ideal, clean faces, and can be many times the measured ones, above all on diamond, SiC and nitrides. Our DFT code often warns that a k-mesh, which is shifted off Γ, lacks the crystal's symmetry. For 107 bulk crystals with that warning, the HSE06 gaps were within 0.1 eV of VASP's. Its effect on the slabs is untested.", "warnings": ["Nothing tests how far the two crystals would react in time, or whether this interface could be grown. Other faces, endings or oxygen contents can give very different values."], "caution": "Some of these results are doubtful; see the notes after them.", "substrate": {"formula": "ZnSe", "space_group": "F-43m", "lattice_lengths_A": [5.645, 5.645, 5.645], "face": "(100)", "cells_in_the_ending": 2, "outer_planes_before_relaxing": "Zn, Se₂ at 1.4 Å, Zn₂ at 2.8 Å", "on_the_relaxed_bare_face": "each element's outermost atom lies at a depth of 0.0 Å for Zn and 0.1 Å for Se", "hse06_gap_eV": 2.34, "r2scan_rvv10_gap_without_spin_orbit_coupling_eV": 1.88, "spin_orbit_coupling_included": true, "bare_ionisation_energy_eV": 5.83, "bare_electron_affinity_eV": 3.49}, "film": {"formula": "NbAs", "space_group": "I4_1md", "lattice_lengths_A": [3.454, 3.454, 11.718], "face": "(001)", "cells_in_the_ending": 1, "outer_planes_before_relaxing": "Nb, As at 1.0 Å, Nb at 2.9 Å", "on_the_relaxed_bare_face": "each element's outermost atom lies at a depth of 0.0 Å for As and 0.9 Å for Nb", "note": "The lattice lengths are the unstrained crystal's, and the bare levels the strained film's.", "bare_work_function_eV": 4.57}, "fit": "5 cells of NbAs(001) on 4 of ZnSe(100), in 63.7 Å² and 96 atoms; the film is strained by +3.4% and +3.4% in the plane and −2.7% along its normal", "values": {"electron_barrier_eV": 1.78, "hole_barrier_eV": 0.56, "work_of_separation_J_per_m2": 0.4, "shortest_distance_across_A": 2.66, "interface_dipole_eV": -0.7}, "standard_errors": {}, "definitions": {"electron_barrier_eV": "The substrate's conduction edge less the Fermi level.", "hole_barrier_eV": "The Fermi level less the substrate's valence edge.", "work_of_separation_J_per_m2": "The energy to part the interface into two relaxed slabs, with the film still strained.", "shortest_distance_across_A": "The shortest distance between an atom of the substrate and one of the film.", "interface_dipole_eV": "How far joining raises the film's levels against the substrate's, from where a common vacuum level puts them."}, "search": ["the learned potential PET-MAD, with D3's dispersion, relaxed 32 placings of 2 pairs of endings, and has a work of separation of 1.71 J/m² for the first joined cell, against its own bare slabs", "ZnSe(100) is made neutral by a partly filled outer plane, and ends, before relaxing and in 2 cells of its face, in Zn, Se₂ at 1.4 Å, Zn₂ at 2.8 Å", "NbAs ends, before relaxing and in one cell of its face, in Nb, As at 1.0 Å, Nb at 2.9 Å"], "other_endings": null, "bonding": "shortest distance across 2.66 Å (As–Zn, the film's atom first); contacts within 1.17 times their covalent radii and 0.7 Å of both atoms' shortest: As–Zn 3.1 per nm² at 2.66–2.69 Å", "structure": {"cell_A": [[0.0, 7.983, 0.0], [-7.983, 0.0, 0.0], [0.0, 0.0, 43.2]], "symbols": "Zn Se Se Zn Zn Se Se Zn Zn Se Se Zn Zn Se Se Zn Zn Se Se Zn Zn Se Se Zn Zn Se Se Zn Zn Se Se Zn Zn Se Se Zn Zn Se Se Zn Zn Se Se Zn Zn Se Se Zn Zn Se Se Zn Zn Se Se Zn As Nb As Nb As Nb As Nb As Nb As Nb As Nb As Nb As Nb As Nb As Nb As Nb As Nb As Nb As Nb As Nb As Nb As Nb As Nb As Nb", "substrate_atoms": 56, "positions_from_the_learned_potential_A": [[-5.99, 2.0, 6.74], [-0.25, 2.0, 6.87], [-7.75, 5.99, 6.86], [-4.0, 3.99, 8.33], [-0.0, 3.99, 8.33], [-5.99, 3.98, 9.76], [-2.0, 4.0, 9.76], [-5.99, 2.0, 11.17], [-5.99, 5.99, 11.17], [0.0, 2.0, 12.58], [0.0, 5.99, 12.58], [-3.99, 3.99, 13.99], [0.0, 3.99, 13.99], [-5.99, 3.99, 15.4], [-2.0, 3.99, 15.4], [-2.0, 5.99, 16.81], [-2.0, 2.0, 16.81], [0.0, 2.0, 18.22], [0.0, 5.99, 18.22], [-3.99, 3.99, 19.64], [-7.98, 3.99, 19.63], [-6.0, 3.99, 21.04], [-1.98, 3.99, 21.04], [-1.99, 5.99, 22.48], [-1.99, 2.0, 22.48], [-7.98, 1.75, 23.94], [-7.98, 6.24, 23.94], [-7.98, 3.99, 24.07], [-2.0, 5.99, 6.74], [-4.24, 5.99, 6.87], [-3.75, 2.0, 6.86], [-0.0, 7.98, 8.33], [-4.0, 0.0, 8.33], [-2.0, 7.97, 9.76], [-5.99, 0.01, 9.76], [-2.0, 5.99, 11.17], [-2.0, 2.0, 11.17], [-3.99, 5.99, 12.58], [-3.99, 2.0, 12.58], [0.0, 0.0, 13.99], [-3.99, 0.0, 13.99], [-2.0, 7.98, 15.4], [-5.99, 0.0, 15.4], [-5.99, 2.0, 16.81], [-5.99, 5.99, 16.81], [-3.99, 5.99, 18.22], [-3.99, 2.0, 18.22], [-7.98, 0.0, 19.64], [-3.99, 0.0, 19.63], [-2.01, 7.98, 21.04], [-5.97, 7.98, 21.04], [-5.98, 2.0, 22.48], [-5.98, 5.99, 22.48], [-3.99, 5.74, 23.94], [-3.99, 2.24, 23.94], [-3.99, 0.0, 24.07], [-2.9, 7.81, 36.46], [-5.29, 0.63, 35.57], [-3.7, 1.42, 33.6], [-4.5, 7.01, 32.67], [-5.29, 0.61, 30.76], [-2.9, 7.84, 29.89], [-6.1, 6.03, 27.16], [-3.7, 5.17, 28.07], [-7.69, 1.42, 36.46], [-2.1, 2.22, 35.57], [-0.51, 3.02, 33.6], [-1.31, 0.62, 32.67], [-2.1, 2.21, 30.76], [-7.69, 1.45, 29.89], [-2.9, 7.62, 27.16], [-6.9, 3.57, 28.07], [-1.31, 4.62, 36.46], [-3.7, 5.42, 35.57], [-2.1, 6.21, 33.6], [-2.9, 3.82, 32.67], [-3.7, 5.4, 30.76], [-1.31, 4.65, 29.89], [-1.31, 4.43, 27.16], [-0.51, 6.77, 28.07], [-6.1, 6.21, 36.46], [-0.5, 7.01, 35.57], [-6.89, 7.81, 33.6], [-7.69, 5.41, 32.67], [-0.5, 7.0, 30.76], [-6.1, 6.24, 29.89], [-4.5, 2.83, 27.16], [-2.11, 1.98, 28.07], [-4.5, 3.02, 36.46], [-6.89, 3.82, 35.57], [-5.3, 4.61, 33.6], [-6.1, 2.22, 32.67], [-6.89, 3.8, 30.76], [-4.5, 3.05, 29.89], [-7.69, 1.24, 27.16], [-5.3, 0.38, 28.07]], "relaxed_positions_A": [[-5.99, 2.0, 6.74], [-0.25, 2.0, 6.87], [-7.75, 5.99, 6.86], [-4.0, 3.99, 8.33], [-0.0, 3.99, 8.33], [-5.99, 3.98, 9.76], [-2.0, 4.0, 9.76], [-5.99, 2.0, 11.17], [-5.99, 5.99, 11.17], [0.0, 2.0, 12.58], [0.0, 5.99, 12.58], [-3.99, 3.99, 13.99], [0.0, 3.99, 13.99], [-5.99, 3.99, 15.4], [-2.0, 3.99, 15.4], [-2.0, 5.99, 16.81], [-2.0, 2.0, 16.81], [0.0, 2.0, 18.22], [0.0, 5.99, 18.22], [-4.01, 4.0, 19.65], [-7.98, 3.99, 19.64], [-6.0, 4.01, 21.07], [-1.99, 4.0, 21.04], [-2.01, 5.98, 22.49], [-2.0, 1.99, 22.43], [-8.01, 1.86, 23.9], [-8.02, 6.29, 23.96], [-8.22, 4.06, 24.53], [-2.0, 5.99, 6.74], [-4.24, 5.99, 6.87], [-3.75, 2.0, 6.86], [-0.0, 7.98, 8.33], [-4.0, 0.0, 8.33], [-2.0, 7.97, 9.76], [-5.99, 0.01, 9.76], [-2.0, 5.99, 11.17], [-2.0, 2.0, 11.17], [-3.99, 5.99, 12.58], [-3.99, 2.0, 12.58], [0.0, 0.0, 13.99], [-3.99, 0.0, 13.99], [-2.0, 7.98, 15.4], [-5.99, 0.0, 15.4], [-5.99, 2.0, 16.81], [-5.99, 5.99, 16.81], [-3.99, 5.99, 18.22], [-3.99, 2.0, 18.22], [-7.98, -0.01, 19.65], [-4.01, -0.0, 19.64], [-2.01, 7.97, 21.04], [-5.98, 7.97, 21.08], [-5.99, 2.0, 22.48], [-6.0, 5.99, 22.54], [-3.99, 5.68, 23.97], [-3.98, 2.13, 23.9], [-3.8, -0.07, 24.54], [-2.9, 7.82, 36.36], [-5.29, 0.64, 35.47], [-3.69, 1.43, 33.5], [-4.49, 7.02, 32.57], [-5.28, 0.62, 30.66], [-2.9, 7.84, 29.77], [-6.06, 6.02, 27.1], [-3.65, 5.14, 27.93], [-7.69, 1.43, 36.36], [-2.1, 2.23, 35.47], [-0.5, 3.03, 33.5], [-1.3, 0.63, 32.57], [-2.09, 2.21, 30.66], [-7.67, 1.44, 29.82], [-2.88, 7.64, 27.01], [-6.82, 3.57, 27.98], [-1.3, 4.63, 36.36], [-3.69, 5.43, 35.47], [-2.1, 6.22, 33.5], [-2.9, 3.83, 32.57], [-3.69, 5.41, 30.65], [-1.31, 4.65, 29.76], [-1.25, 4.4, 27.0], [-0.49, 6.77, 27.93], [-6.09, 6.22, 36.36], [-0.5, 7.02, 35.47], [-6.89, 7.82, 33.5], [-7.69, 5.42, 32.57], [-0.5, 7.0, 30.65], [-6.09, 6.25, 29.81], [-4.46, 2.81, 27.1], [-2.07, 1.98, 27.98], [-4.49, 3.03, 36.36], [-6.89, 3.83, 35.47], [-5.29, 4.62, 33.5], [-6.09, 2.23, 32.57], [-6.89, 3.81, 30.66], [-4.5, 3.06, 29.81], [-7.66, 1.24, 27.12], [-5.3, 0.38, 27.98]], "largest_force_eV_per_A": 0.027}, "notes_on_the_results": {"warnings": ["ZnSe's bare levels, and so the dipole, are those of its partly filled plane, and may be far from a real surface's. So may the line-up, where the crystals hardly bond.", "The joined cell has rearranged, moving an atom of Nb in NbAs by 2.1 Å, and another search could end elsewhere.", "Alone, the slab of ZnSe has rearranged, moving an atom of Zn by 1.2 Å, much as in the joined cell. Its bare levels are that slab's, and the work is measured against it.", "Alone, the slab of NbAs has rearranged, moving an atom of Nb by 2.0 Å, much as in the joined cell. Its bare levels are that slab's, and the work is measured against it.", "The new slab is one more start, and not a search of the face's reconstructions, and the second joined cell is one more placing. A lower joined cell would have a higher work, and could have another line-up and dipole. The comparison with measurements had each search's own bare slabs and joined cell, so it doesn't test a work that is found this way.", "The pairs of endings were ranked before this one was started again, and another could come first if it were too. The standard errors don't allow for that, or for a tie between endings.", "Only the first pair of endings was started again, so the others' values aren't given."], "why_null": "Values of other_endings that aren't known to be sound are left out."}, "run_times": ["structure search with the learned potential PET-MAD and D3 (96 atoms): 240 s on 16 vCPUs (AMD EPYC).", "r²SCAN+rVV10 potentials and edges of a bulk crystal in our DFT code (2 atoms): 5 s on 16 vCPUs (Intel Xeon).", "HSE06 band edges of a bulk crystal in our DFT code (2 atoms): 6 s on 16 vCPUs (AMD EPYC).", "r²SCAN+rVV10 relaxation of a slab in our DFT code, 5 runs (40 to 96 atoms): 36 to 762 s each on 16 vCPUs (AMD EPYC, Intel Xeon).", "r²SCAN+rVV10 single point of a slab in our DFT code, 5 runs (40 to 96 atoms): 45 to 286 s each on 16 vCPUs (AMD EPYC, Intel Xeon).", "r²SCAN+rVV10 single point of a slab in our DFT code, 2 runs (96 atoms): 125 to 154 s each on 16 vCPUs (AMD EPYC, Intel Xeon).", "r²SCAN+rVV10 single point of a slab in our DFT code, 3 runs (40 to 56 atoms): 40 to 71 s each on 8 vCPUs (AMD EPYC).", "potentials and band edges of a bulk crystal in our DFT code, in r²SCAN+rVV10 (2 atoms): 6 s on 16 vCPUs (AMD EPYC).", "r²SCAN+rVV10 relaxation of a slab in our DFT code (40 atoms): 88 s on 8 vCPUs (AMD EPYC).", "search of a film's placings with the learned potential PET-MAD and D3 (96 atoms): 42 s on 16 vCPUs (Intel Xeon).", "r²SCAN+rVV10 relaxation of a slab in our DFT code (96 atoms): 170 s on 16 vCPUs (AMD EPYC).", "HSE06 band edges of ZnSe, at listed points and over the zone, in our DFT code (2 atoms): 10 s on 16 vCPUs (Intel Xeon)."]}